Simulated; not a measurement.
{"formula": "Mg2Nb2O7", "space_group": "P-1", "property": "orbital make-up of the electronic states", "method": {"name": "r²SCAN, with Löwdin's projections of the states", "program": "our DFT code", "known_error": "In our tests on 61 crystals, our DFT code and VASP agreed within 0.05 eV on a centre and 1 point on a share nine times in ten, but another choice of orbitals often changes a share by 10 to 60% of itself, and typically moves a centre by 0.1 eV, or by 0.3 for an early metal's d and 0.7 for a metal's p."}, "notes": ["Our DFT code projects the states on free atoms' orbitals, made orthogonal by Löwdin's method, and our own script averages over energy, so counts and shares are approximate.", "A shell's centre is the mean energy of the middle 80% of its filled states, over all its element's atoms, and its marks are the means around their 10% and 90% points. Its count includes its share of the bonds, so a formally empty shell has one too.", "What a shell has below the lowest energy that is counted, as in the 2s bands of N, O and F, is left out, so its count can be short.", "Energies are from the valence-band top, and states are counted down to −12 eV. A shell may have gaps between its marks, so its centre is a mean and needn't be a level. Weight in a distant band can pull a mark far out, and the centre too.", "The shares of the highest filled and the lowest empty state are means over any states that are degenerate with them. Those within 0.3 eV can differ, since a flatter band nearby can outweigh that state.", "The rest of the states lies in shells that aren't named, such as most elements' outer s, or in no orbital, as between the atoms. Most metals' empty p shells aren't projected on, so their neighbours' counts and shares take in part of that weight.", "The remaining notes are on the crystal's structure and ground state.", "In a wide-gap oxide of Ti, V, Nb, Ta, Mo or W, the gap in r²SCAN is typically 0 to 15% below the measured edge of absorption, by our tests."], "caution": "The crystal's structure or ground state is in some doubt; see the notes after the results.", "values": {"filled_shells": {"Nb 4d": {"electrons_per_atom": 2.5, "centre_eV": -3.44, "lower_mark_eV": -4.6, "upper_mark_eV": -1.8}, "O 2p": {"electrons_per_atom": 5.0, "centre_eV": -2.09, "lower_mark_eV": -4.2, "upper_mark_eV": -0.5}}, "shares_within_0.3_eV_of_the_valence_band_top_percent": {"O 2p": 97, "Nb 4d": 1, "the rest": 2}, "shares_within_0.3_eV_of_the_conduction_band_bottom_percent": {"Nb 4d": 77, "O 2p": 17, "the rest": 5}, "shares_of_the_highest_filled_state_percent": {"O 2p": 98, "Nb 4d": 1, "the rest": 1}, "shares_of_the_lowest_empty_state_percent": {"Nb 4d": 76, "O 2p": 16, "the rest": 8}}, "structure": {"cell": {"a": 5.276, "b": 5.391, "c": 10.373, "alpha": 103.7, "beta": 95.19, "gamma": 100.25}, "sites": [["Mg", "2i", 0.0057, 0.2912, 0.0861], ["Mg", "2i", 0.0092, 0.2887, 0.5722], ["Nb", "2i", 0.3737, 0.3167, 0.8563], ["Nb", "2i", 0.4283, 0.2435, 0.3625], ["O", "2i", 0.1462, 0.4675, 0.7615], ["O", "2i", 0.1606, 0.0787, 0.9183], ["O", "2i", 0.1466, 0.0655, 0.4165], ["O", "2i", 0.2765, 0.5653, 0.5042], ["O", "2i", 0.291, 0.5966, 0.0227], ["O", "2i", 0.3356, 0.3664, 0.2194], ["O", "2i", 0.4418, 0.0598, 0.7056]], "relaxed_in": "r²SCAN", "starting_structure": "a guess, made by putting other elements into another crystal's structure, and relaxing or resizing it with learned potentials"}, "ground_state": {"method": "r²SCAN", "program": "our DFT code", "energy_above_hull_meV_per_atom": 45, "magnetic_order": "none"}, "notes_on_the_results": {"notes": ["The remaining notes are on the crystal's structure and ground state.", "The crystal's relaxation moved far from the starting structure."]}, "run_times": {"this_property": ["Our DFT code, r²SCAN single point with density of states (22 atoms, 75 k-points, 726-point k-mesh for the density of states): 57 s on 16 vCPUs (AMD EPYC)."]}}